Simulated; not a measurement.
{"reaction": "ScCp2Cl + HCl → ScCpCl2 + CpH", "what": "Protolysis in the gas: the Cl of HCl takes the place of Cp on Sc, and that leaves with its H.", "abbreviations": {"CpH": "cyclopentadiene, C5H6", "Cp": "cyclopentadienyl, C5H5"}, "about": "One reaction of two uncharged molecules in the gas. The first is a precursor for atomic layer or chemical vapour deposition, a fragment of one or the product of its earlier exchanges, and the other a co-reactant, etchant, by-product or radical that it may meet. Such reactions run where doses overlap, and are only analogues of those on a surface. The reaction was listed by rule, so the same pair may react faster in another way, and its molecules may never have been made. Each is taken as a monomer, though some, such as BH3 and many of Al's, dimerise. Formulas show which atoms are joined, and no multiple bonds.", "method": {"program": "PySCF 2.15.1, in Gaussian basis sets with density fitting. Elements beyond Kr have scalar-relativistic core potentials, and lighter ones no relativity.", "search": "The learned potential OrbMol-v2 searched each molecule's shapes, conformers and spins. It sought the path from random guesses with the bonds half made, and by drawing the free molecules together, and followed each saddle down on both sides. Isomers of one complex are taken to interconvert freely.", "structures": "The lowest few forms of each molecule and the lowest path's saddles were relaxed in ωB97X-D3(BJ), in def2-TZVP with def2-SVP on C and H. So were that path's intermediates, and the reactants' complex and the deepest one where the potential binds them by over 34 kJ/mol, in one whole spin. That functional also gave the harmonic vibrations (by finite differences), the dipoles, the Mayer bond orders and the Hirshfeld charges, whose free atoms are spherical, spin-restricted Hartree–Fock ones.", "energies": "Single points on those structures in def2-TZVPD, with no counterpoise correction. ωB97M-V is the main method, and each molecule has the spin that is lowest in it. Open shells are unrestricted, and so is a singlet saddle, pair's complex or molecule with a partly filled d shell, where ωB97X-D3(BJ) finds that lower. Those states were tested for stability only in that functional, from which the others start. The d⁰ molecules of Cr, Ru and Os were tested too, unless a doubt says otherwise, but are taken as open shells only where all four functionals prefer that by 8 kJ/mol or more, since exact exchange favours it. Other singlet molecules are restricted and untested. r²SCAN has no exact exchange, and usually puts barriers too low. Spin–orbit coupling is left out, but for the levels of free O, OH and halogen atoms, which are from separate first-order PBE0 runs in our DFT code.", "thermal_terms": "Ideal gases at 1 bar, of rigid rotors with unscaled harmonic vibrations, each in one conformer. The entropy of modes under about 100 cm⁻¹ is damped by Grimme's formula. All the methods share these terms.", "rates": "Transition-state theory from the free reactants over each saddle, with Eckart's tunnelling. That is in series with their meeting, as hard spheres 5 Å across, and with the products' parting, by detailed balance with such a meeting (or for a single product, with its falling apart at kT/h). They're forward rates, in the limit of high pressure, with any complex in a steady state. An error of 10 kJ/mol changes one eightfold at 300 °C. The shared entropies' error can be tenfold too, and isn't in the spread."}, "known_errors": ["Against measurements on small molecules, ωB97M-V missed three of our five marks. Its reaction enthalpies are off by 7 kJ/mol on average (8%) in 27 cases with no transition metal, which passed, and by 20 (24%) in 14 with one, which missed. Its 16 rates of abstraction are off threefold on average, which passed. Its 12 other rates are off twentyfold, and their changes between like cases by 106%, which missed. The worst are its only two of transition metals: Ti(NMe2)4 with NH3 is ten million times too slow, for no known reason, and Fe(CO)4 with H2, which changes spin, 20,000 times too fast. Its 20 activation energies are off by 7 kJ/mol (42%), which missed. In that order CCSD(T), which lacks that Ti case, is off by 6%, 16%, elevenfold, eightfold and 21%. Four more cases have no calculated rate. Nearly all the rates are of silanes and germanes, and none is of Mo, W, Ru, Rh or Ir, nor of an exchange between centres, a silylation, an addition to an oxo or a transfer of O.", "In 47 random cases with a rate, most of them small, a separate search from other random starts gave one over ten times higher in 1 (2%), by 300,000 times, and over ten times lower in 2.", "DFT refines only the potential's lowest saddle for a stage, unless that fails. "], "molecules": {"ScCp2Cl": {"spin": "singlet", "reacting_bonds": ["Sc–C 2.44 Å, order 0.37; summed over that group's 5 donor atoms, 1.82"], "charges_e": ["Sc +0.44"], "dipole_D": 3.62, "symmetry_number": 1}, "HCl": {"spin": "singlet", "reacting_bonds": ["H–Cl 1.28 Å, order 0.99"], "dipole_D": 1.26, "symmetry_number": 1}, "ScCpCl2": {"spin": "singlet", "reacting_bonds": ["Sc–Cl 2.30 Å, order 1.04"], "charges_e": ["Sc +0.54"], "dipole_D": 3.91, "symmetry_number": 1}, "CpH": {"spin": "singlet", "reacting_bonds": ["H–C 1.11 Å, order 0.92"], "dipole_D": 0.49, "symmetry_number": 2}}, "reaction_enthalpy_at_298_K_kJ_mol": {"ωB97M-V": 1.8, "PW6B95-D3(BJ)": 7.1, "PBE0-D3(BJ)": 0.2, "r²SCAN-D4": -2.0, "range": "9.1 kJ/mol, of values near zero", "signs": "too near zero to tell"}, "of_which_zero_point_kJ_mol": 6.7, "reaction_entropy_at_298_K_J_mol_K": 44.9, "ωB97M-V_reaction_free_energy_at_1_bar_kJ_mol": {"100 °C": -14.9, "200 °C": -19.1, "300 °C": -23.1, "400 °C": -26.9}, "paths": [{"whole_spin": "singlet", "tries": 200, "path": "The lowest found. A lower one may exist.", "stages": [{"saddle_between": "the reactants' complex and the products' complex, by descents on the potential, whose saddle is like this one", "imaginary_mode_cm-1": "1008i", "enthalpy_over_the_free_reactants_at_298_K_kJ_mol": {"ωB97M-V": 12.1, "PW6B95-D3(BJ)": 3.0, "PBE0-D3(BJ)": -6.4, "r²SCAN-D4": -17.5, "range": "29.6 kJ/mol, 304% of their mean size", "signs": "differ"}, "of_which_zero_point_kJ_mol": -0.5, "entropy_at_298_K_J_mol_K": -157.9, "parting": ["Sc–C 2.52 Å, order 0.32; summed over that group's 5 donor atoms, 1.38", "H–Cl 1.53 Å, order 0.50"], "forming": ["Sc–Cl 2.58 Å, order 0.55", "H–C 1.45 Å, order 0.34"], "charge_on_the_first_reactants_atoms_e": 0.03, "structure_Å": "Sc 0.00 0.00 0.00; C 1.56 -1.96 0.66; H 2.60 -1.74 0.92; C 1.07 -2.24 -0.67; H 1.68 -2.68 -1.46; C -0.34 -2.49 -0.55; H -1.02 -2.72 -1.37; C -0.71 -2.29 0.78; H -1.72 -2.34 1.18; C 0.48 -1.98 1.53; H 0.52 -1.77 2.60; C 0.87 1.12 2.00; H 1.64 0.63 2.60; C 1.09 2.00 0.92; H 2.07 2.29 0.52; C -0.17 2.39 0.41; H -0.34 3.03 -0.46; C -1.17 1.78 1.19; H -2.24 1.86 1.03; C -0.53 0.97 2.16; H -1.03 0.37 2.92; Cl -1.84 0.13 -1.47; Cl 1.72 0.38 -1.88; H 1.38 -1.02 -1.40"}], "lowest_complexes_found": [{"what": "the products' complex", "enthalpy_over_the_free_reactants_at_298_K_kJ_mol": {"ωB97M-V": -69.3, "PW6B95-D3(BJ)": -66.7, "PBE0-D3(BJ)": -67.5, "r²SCAN-D4": -73.5, "range": "6.8 kJ/mol, 10% of their mean size", "signs": "agree"}, "entropy_at_298_K_J_mol_K": -139.3, "parting": ["Sc–C 2.76 Å, order 0.17; summed over that group's 5 donor atoms, 0.63", "H–Cl 3.08 Å, order 0.00"], "forming": ["Sc–Cl 2.35 Å, order 0.98", "H–C 1.10 Å, order 0.90"], "charge_on_the_first_reactants_atoms_e": 0.22}, {"what": "the reactants' complex", "enthalpy_over_the_free_reactants_at_298_K_kJ_mol": {"ωB97M-V": -39.1, "PW6B95-D3(BJ)": -42.1, "PBE0-D3(BJ)": -44.5, "r²SCAN-D4": -46.8, "range": "7.7 kJ/mol, 18% of their mean size", "signs": "agree"}, "entropy_at_298_K_J_mol_K": -147.8, "parting": ["Sc–C 2.44 Å, order 0.41; summed over that group's 5 donor atoms, 1.92", "H–Cl 1.35 Å, order 0.76"], "forming": ["Sc–Cl 2.79 Å, order 0.41", "H–C 3.30 Å, order 0.00"], "other_bonds_between_the_two": ["Cl–H 1.95 Å, order 0.17"], "charge_on_the_first_reactants_atoms_e": -0.07}]}], "rates": {"°C": [100, 200, 300, 400], "log10_rate_constant_cm3_per_molecule_and_s": {"ωB97M-V": [-16.1, -15.6, -15.3, -15.0], "PW6B95-D3(BJ)": [-15.1, -14.8, -14.6, -14.4], "PBE0-D3(BJ)": [-13.8, -13.8, -13.7, -13.7], "r²SCAN-D4": [-12.2, -12.5, -12.7, -12.8], "range": [3.9, 3.1, 2.6, 2.2]}, "ωB97M-V_log10_chance_per_collision": [-6.7, -6.3, -6.0, -5.7], "ωB97M-V_limited_at_300_°C_by": "a saddle", "ωB97M-V_tunnelling_factor_at_the_highest_saddle": [2.0, 1.6, 1.4, 1.3]}, "run_times": ["search over shapes, conformers and spins, with the learned potential OrbMol-v2, 4 runs (2 to 22 atoms): 10 to 123 s each on 4 vCPUs (AMD EPYC).", "ωB97X-D3(BJ) relaxations and vibrations, and single points in four functionals, in PySCF, 2 runs (13 to 22 atoms): 559 to 3,565 s each on 8 vCPUs (AMD EPYC).", "ωB97X-D3(BJ) relaxations and vibrations, and single points in four functionals, in PySCF, 2 runs (2 to 11 atoms): 8 to 154 s each on 4 vCPUs (AMD EPYC).", "search for a reaction's path, with the learned potential OrbMol-v2, 2 runs (24 atoms): 1,064 to 1,564 s each on 16 vCPUs (AMD EPYC).", "ωB97X-D3(BJ) saddle search and vibrations, and single points in four functionals, in PySCF (24 atoms): 1,717 s on 16 vCPUs (AMD EPYC).", "ωB97X-D3(BJ) relaxation of a complex, its vibrations, and single points in four functionals, in PySCF, 2 runs (24 atoms): 2,049 to 2,122 s each on 16 vCPUs (AMD EPYC)."]}